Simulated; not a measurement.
{"series": "Adsorption of single atoms on bare NiSi(010), in the setting Pnma, whose b is the shortest axis, beyond DFT", "what_changes": "the element", "about": "These values are gathered from the members' own records, and the series may have further members that aren't given here. A pair of members is compared in the methods that have both. The methods disagree on it if two put it in opposite orders, each by more than any stated margin, and it's otherwise too close to tell if one is within that margin. Signs are counted likewise. A percentage is null where the mean size is within the margin. Agreement between methods doesn't show that they're right.", "quantities": [{"quantity": "adsorption energy, in eV", "methods_and_checks": ["Plane-wave PAW DFT, with one adsorbate in a periodic slab's cell. A learned potential proposed the poses, r²SCAN+rVV10 relaxed the best, and the other functionals took its lowest structure, which they relaxed again on metals and left as it was elsewhere, so another form may be lower in them. Each value is for the lowest structure found in which the adsorbate stays whole, counted from the clean slab and the free adsorbate, and is negative for binding. A member that reacted in every start, or in effect in its lowest structure, is missing. Reactions weren't searched for and no barrier was calculated, so a member with no remark on a lower product may be only metastable too. Members can also differ in their cell, as each one's coverage shows, and unlike surfaces in their slab's thickness and in how fully they're ended. The methods beyond DFT are single points on r²SCAN+rVV10's structures. The RPA takes the whole slab and PBEsol's orbitals, and rSE adds renormalised single excitations. A CCSD(T)-corrected value is RPA+rSE's on the slab, or failing that r²SCAN+rVV10's, plus CCSD(T)'s difference from it on a capped cluster."], "members": [{"member": "H", "note": "0.9 per nm²; H bonded to the surface's Si at 1.50 Å; counted from a metastable form of the clean slab; in r²SCAN+rVV10 its class is unchecked against measurements; its own record has a doubt; in RPA its class is unchecked against measurements", "RPA": -2.89, "r²SCAN+rVV10": -3.01, "rev-vdW-DF2": -2.95, "vdW-DF2": -2.87, "RPBE": -2.77}, {"member": "N", "note": "0.9 per nm²; N bonded to the surface's Si at 1.73 Å; counted from a metastable form of the clean slab; in r²SCAN+rVV10 its class is unchecked against measurements; in RPA its class is unchecked against measurements", "RPA": -5.62, "r²SCAN+rVV10": -5.95, "rev-vdW-DF2": -6.22, "vdW-DF2": -5.8, "RPBE": -5.46}, {"member": "O", "note": "0.9 per nm²; O bonded to the surface's Si at 1.70 Å, with 2 Ni–Si bonds of the slab opened; counted from a metastable form of the clean slab; in r²SCAN+rVV10 its class is unchecked against measurements; its own record has a doubt; in RPA its class is unchecked against measurements", "RPA": -5.9, "r²SCAN+rVV10": -6.55, "rev-vdW-DF2": -6.74, "vdW-DF2": -6.37, "RPBE": -5.95}, {"member": "F", "note": "0.9 per nm²; F bonded to the surface's Si at 1.61 Å; counted from a metastable form of the clean slab; in r²SCAN+rVV10 its class is unchecked against measurements; its own record has a doubt; in RPA its class is unchecked against measurements", "RPA": -4.97, "r²SCAN+rVV10": -5.57, "rev-vdW-DF2": -5.59, "vdW-DF2": -5.23, "RPBE": -5.21}, {"member": "Cl", "note": "0.9 per nm²; Cl bonded to the surface's Si at 2.09 Å; counted from a metastable form of the clean slab; in r²SCAN+rVV10 its class is unchecked against measurements; its own record has a doubt; in RPA its class is unchecked against measurements", "RPA": -3.37, "r²SCAN+rVV10": -3.91, "rev-vdW-DF2": -3.75, "vdW-DF2": -3.26, "RPBE": -3.43}], "agreement": {"margin": 0.05, "all methods": {"on_each_member's_sign": {"agree": 5, "disagree": 0}, "on_each_pair's_order": {"agree": 10, "disagree": 0}}, "r²SCAN+rVV10 against RPA": {"on_each_member's_sign": {"agree": 5, "disagree": 0}, "on_each_pair's_order": {"agree": 10, "disagree": 0}, "mean_difference": -0.448, "mean_absolute_difference_as_percent_of_the_mean_size": 9.8, "mean_absolute_difference_in_changes_between_members_as_percent_of_their_mean_size": 16.1}, "rev-vdW-DF2 against RPA": {"on_each_member's_sign": {"agree": 5, "disagree": 0}, "on_each_pair's_order": {"agree": 10, "disagree": 0}, "mean_difference": -0.5, "mean_absolute_difference_as_percent_of_the_mean_size": 11.0, "mean_absolute_difference_in_changes_between_members_as_percent_of_their_mean_size": 21.8}, "vdW-DF2 against RPA": {"on_each_member's_sign": {"agree": 5, "disagree": 0}, "on_each_pair's_order": {"agree": 10, "disagree": 0}, "mean_difference": -0.156, "mean_absolute_difference_as_percent_of_the_mean_size": 4.6, "mean_absolute_difference_in_changes_between_members_as_percent_of_their_mean_size": 17.4}, "RPBE against RPA": {"on_each_member's_sign": {"agree": 5, "disagree": 0}, "on_each_pair's_order": {"agree": 10, "disagree": 0}, "mean_difference": -0.014, "mean_absolute_difference_as_percent_of_the_mean_size": 2.8, "mean_absolute_difference_in_changes_between_members_as_percent_of_their_mean_size": 11.9}}}]}